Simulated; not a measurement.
{"film": "amorphous InGaZnO₄ (cooled at 3 K/ps)", "defect": "an added O₂ molecule", "series": "O₂ molecules in amorphous InGaZnO₄ (cooled at 3 K/ps), from site to site", "method": "Plane-wave PAW DFT in our DFT code, at the one k-point (¼, ¼, ¼) and at the film's own fixed lattice. r²SCAN found the structures, with the middle of a smooth cutoff at 330 eV in the searches and then at 540 eV. HSE06, DD-PBE0 and HISS are single points at those structures, at 510 eV. DD-PBE0 has 1/ε∞ = 0.275 of exact exchange, by the film's calculated ε∞, and HISS is a double range-separated hybrid. An even number of electrons was relaxed without spin, and then tested for a lower magnetic state in r²SCAN, but not in the hybrids. \"HSE06, relaxed\" is no single point, but has each structure converged again in HSE06. At each charge DFT relaxed starting structures about the site. Where a first round of those gave a form of the wanted sort, with an even number of electrons, a learned potential proposed more. The lowest form of that sort was taken, which needn't be the lowest in the cell. Where hops were searched, it then settled, step by step, into any lower minimum that it reaches with its charge kept, either over less than 0.2 eV or, if that minimum is no hop away, by a way no higher than its lowest hop. The film wasn't annealed about it. The two added O stay bonded: as a molecule at 0, a superoxide at −1 and a peroxide at −2. Unlike other even forms, the molecule was relaxed with spin, as a triplet, and has to keep at least 1.4 of its spin of 2 on its own atoms. Two separate added O may lie lower, and so may the charge −4, as two oxide ions. The first starts lay within about 3.5 Å of the chosen O, and were followed wherever they relaxed to. No dispersion correction was added, which would lower a molecule's energy in the film. Its turning and rattling are treated as harmonic vibrations, which is crude in a wide void. A hop moves the defect by over 1.5 Å, or changes which anions are bonded to each other. It keeps its charge all the way, and in r²SCAN has a barrier back of at least 0.15 eV. Ways on which the charge leaves for a band weren't aimed at, and don't count. A hop may only cross the void that it's in, and leaving that can take several times as much, so the lowest doesn't show how mobile it is. It starts beside its cell's widest void, so the barriers to leaving that are probably higher than those between narrower places. Only the triplet's moves to other voids were aimed at, and at most sites only to those in which the molecule has at least 1.6 of its spin. That shuts out narrow voids, and any where it shares its spin with the film's O. A way counts if it keeps 1.4 at every minimum, though it may have less at a saddle. Splitting, or bonding to the film's O as a singlet, may be easier. A hop's barrier is r²SCAN's highest saddle over the start, with no zero-point energy or correction for images. Where it has several, those within 0.1 eV of that one were tested too, and some lower ones, as where its prefactor is large. Its rate adds the waiting time over any of them that lengthens the wait by a quarter or more in some method. An untested one may still be the slowest. A rate is along that one way, and counts no time in any minimum but the start. A hop's end may fall further. A single hop may be undone, so these aren't the activation energies of diffusion. Climbing-image nudged elastic bands (NEBs) ran towards the likeliest neighbouring minima. A saddle was sought at each hump, and any that converged was relaxed down both sides, until saddles, or NEBs with no hump, joined the two ends, or a few rounds had run. The lowest hops found are given, with each sort of end in turn. Rates are from harmonic transition-state theory with quantum modes and no thermal expansion, times Skodje and Truhlar's tunnelling factor for a parabolic barrier. A prefactor is one saddle's rate divided by exp(−barrier/kT), so it includes the zero-point energy, which the barrier leaves out. Every method's rate has r²SCAN's prefactor, in which any other mode within 15 cm⁻¹ of zero counts as 15. The modes are the whole cell's, at the lower cutoff. Structures and charges are r²SCAN's. A way that was still unjoined after a few rounds of NEBs was dropped, unless those put it under every joined hop, in which case more were run. In, Ga and Zn count as bonded to O, F or N within 2.65, 2.35 and 2.5 Å, and to Cl within 0.35 more. Two anions are bonded within 2.1 Å, or 2.3 with Cl. A metal's count of O leaves out an added O₂. Its bond to O is broken or made if it passes that length by 0.15 Å on both sides.", "film's_making": "The film is modelled by 8 cubic, periodic and stoichiometric cells of 168 atoms, with no surface and no hydrogen of their own. A learned potential cooled each from a melt, at 3 K/ps from 1,900 to 700 K, at no pressure. r²SCAN relaxed the cells to zero pressure, though a cube keeps a shear stress of about 1 GPa, and aged them: it put a vacancy (neutral, and +2) or a proton at each O, or a hydride beside each metal atom, relaxed, undid that and relaxed again, and kept any form that was over 0.04 eV lower with no O–O or metal–metal bond. A wider search can still find lower ones. A sputtered or ALD film isn't made so, and its structure may differ.", "known_errors": "At 14 sites of seven such defects in two compositions, r²SCAN's search was repeated with about twice the starts and paths. Two, of F and Cl in an O's place, found lower starts and hadn't ended. Of the others' 14 lowest barriers, eight stayed within 0.05 eV, and six fell, by 3 to 23%, so a lower hop is often missed. Converged again in cells four times as large, in r²SCAN at the lower cutoff, 13 barriers moved by 0.06 eV (root mean square; 4% of their mean), and one of them by about 20%. Another, which moves 26 atoms, didn't converge there. At the same structures, 94 r²SCAN barriers, none of them O₂'s, differed in VASP by 0.05 eV (root mean square; 4% of their mean), and the oxide ion's by 9%. Against the RPA at the same structures, 131 barriers of F, Cl, N₂ and the oxide ion differed by 8% in r²SCAN, 4% in HSE06, 5% in DD-PBE0 and 14% in HISS (root mean squares, over their mean of 1.3 eV). These defects' prefactors weren't tested, and nor was the harmonic approximation.", "lab_check": "We know of no measured barrier or rate that is surely this defect's, so these values are unchecked.", "cell": {"atoms": "In24 Ga24 Zn24 O96", "side_Å": 12.86, "film's_density_g/cm³": 5.88}, "site": "cell 1, site 96, an O that was chosen beside its cell's widest void", "charges": [{"charge": "0", "start": {"it_is": "a triplet O₂ molecule", "bonds": ["O–O at 1.214 Å"], "its_anions": [{"atom": "O", "its_metals_(and_how_many_O_each_has)": "In at 2.58 Å (5 O)", "Bader_charge_e": -0.14, "spin": 0.83}, {"atom": "O", "its_metals_(and_how_many_O_each_has)": "none", "Bader_charge_e": -0.05, "spin": 0.89}]}, "other_charges'_lowest_forms,_with_electrons_at_the_conduction_edge": {"−1": {"away_Å": 0.5, "over_this_start,_with_that_move_but_no_barrier_eV": {"r²SCAN": -0.65, "HSE06": -0.96, "DD-PBE0": -1.38, "HISS": -1.49, "HSE06, relaxed": -0.98}}, "−2": {"away_Å": 1.6, "over_this_start,_with_that_move_but_no_barrier_eV": {"r²SCAN": -1.04, "HSE06": -1.62, "DD-PBE0": -2.46, "HISS": -2.71, "HSE06, relaxed": -1.68}}}, "search": "12 relaxations at neighbouring places, 6 NEBs and 4 saddles, some of which may be the same", "hops": "None with a converged saddle, and its charge and spin kept all the way, was found within about 3.5 eV, which doesn't show that there is none.", "notes": ["r²SCAN's search found a way at about 2.49 eV on which its charge or spin doesn't stay in place, and which isn't counted.", "In r²SCAN, HSE06, DD-PBE0, HISS and relaxed HSE06, another charge's lowest form lies under this one, so it may sooner change its charge in a film that has free electrons. Doing so in place may take more."]}], "note_on_the_runs": "A run of rough relaxations has up to four, with the time of all and the steps of the longest.", "run_times": ["rough r²SCAN relaxations of a search, in our DFT code, 3 runs (170 atoms): 925 to 1,471 s each on 8 vCPUs (AMD EPYC, Intel Xeon).", "rough r²SCAN bands, with their saddles and descents, in our DFT code, 6 runs (170 atoms): 4,406 to 7,203 s each on 8 vCPUs (AMD EPYC, Intel Xeon)."]}